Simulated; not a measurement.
{"material": "Pm-3m Ca₃BiN(110) on F-43m ZnSe(110)", "family": "junctions of semiconductors and insulators", "design": {"substrate": "ZnSe", "film": "Ca3BiN", "fit": 1}, "method": "One abrupt interface between two stoichiometric slabs in vacuum, at 0 K, with the film strained to the substrate. Indices are on the axes of each space group's standard setting. Each crystal was relaxed beforehand in r²SCAN+rVV10 in VASP. The learned potential PET-MAD ranked its faces and endings, and with D3 chose the arrangement, and but for magnetic metals and some other magnets set the film's thinning and inner displacements and each slab's far face, which DFT holds as they are. r²SCAN+rVV10 in our DFT code (PAW, 480 eV, dipole correction) relaxed up to 6 Å on each side of the interface, and the same atoms of each slab alone, for up to three pairs of endings. The values are those of the pair with the highest work of separation less the cost of its two cuts, which is the potential's less what the bare slabs gain in DFT. Band edges are those of the unstrained bulk crystals in HSE06, plus any spin–orbit shift, lined up by the atoms' potentials in each slab's middle, and followed to the interface along any field there. The spin–orbit shifts of Ca₃BiN are HSE06's own, on that build. They're how far the whole zone's edges move, against the mean potential, when the coupling is turned on. The spin–orbit shifts of ZnSe are from r²SCAN in VASP.", "check_against_measurements": {"summary": "The valence offsets were compared with published measurements on 103 pairs, whatever face was measured, and the conduction offsets on 40, many of them derived from measured gaps. They were 0.91 and 0.93 eV off (root mean square). Half of the valence offsets were within 0.38 eV, but 19 missed by over 1 eV, and the worst by 3.9 eV. Sorted afterwards, those with a face that is said to be made neutral by a partly filled plane, or with a warning of a field, did no better than predicting no change, and those with a gap of over 6 eV were about 1.2 eV off. The work and the dipole are unchecked. About a fifth of the library was added after this comparison: most of its magnets, ordered alloys and semimetals, every crystal of over 24 atoms, and those with Pr, Nd or a noble gas.", "properties": {"valence offset": {"bar": "missed, with a mean error in a change of 0.92 eV, against a bar of 0.35 and 1.76 for predicting no change", "least_change_taken_as_resolved": "0.95 eV"}, "conduction offset": {"bar": "missed, with a mean error in a change of 0.70 eV, against a bar of 0.35 and 1.42 for predicting no change", "least_change_taken_as_resolved": "0.95 eV"}}}, "known_limit": "Our DFT code often warns that a k-mesh, which is shifted off Γ, lacks the crystal's symmetry. For 107 bulk crystals with that warning, the HSE06 gaps were within 0.1 eV of VASP's. Its effect on the slabs is untested.", "warnings": ["Nothing tests how far the two crystals would react in time, or whether this interface could be grown. Other faces, endings or oxygen contents can give very different values."], "caution": "Some of these results are doubtful; see the notes after them.", "substrate": {"formula": "ZnSe", "space_group": "F-43m", "lattice_lengths_A": [5.645, 5.645, 5.645], "face": "(110)", "cells_in_the_ending": 1, "outer_planes_before_relaxing": "ZnSe, ZnSe at 2.0 Å", "on_the_relaxed_bare_face": "each element's outermost atom lies at a depth of 0.0 Å for Se and 0.6 Å for Zn", "hse06_gap_eV": 2.34, "r2scan_rvv10_gap_without_spin_orbit_coupling_eV": 1.87, "spin_orbit_coupling_included": true, "bare_ionisation_energy_eV": 6.18, "bare_electron_affinity_eV": 3.84}, "film": {"formula": "Ca3BiN", "space_group": "Pm-3m", "lattice_lengths_A": [4.877, 4.877, 4.877], "face": "(110)", "cells_in_the_ending": 1, "outer_planes_before_relaxing": "Ca, CaBiN at 1.7 Å (the cut goes through a plane of Ca₂, and leaves it partly filled, with Ca)", "on_the_relaxed_bare_face": "each element's outermost atom lies at a depth of 0.0 Å for Ca, 1.3 Å for Bi and 1.4 Å for N", "note": "The lattice lengths are the unstrained crystal's, and the bare levels the strained film's.", "hse06_gap_eV": 0.6, "r2scan_rvv10_gap_without_spin_orbit_coupling_eV": 0.7, "spin_orbit_coupling_included": true, "bare_ionisation_energy_eV": 1.75, "bare_electron_affinity_eV": 1.15}, "fit": "2 cells of Ca₃BiN(110) on 3 of ZnSe(110), with [1-10] along [1-1-2], in 67.6 Å² and 130 atoms; the film is strained by +0.2% and +0.2% in the plane and +0.0% along its normal", "values": {"valence_offset_eV": null, "conduction_offset_eV": null, "work_of_separation_J_per_m2": 0.58, "shortest_distance_across_A": 2.69, "interface_dipole_eV": null, "alignment": null}, "standard_errors": {"valence_offset_eV": null, "conduction_offset_eV": null, "interface_dipole_eV": null}, "definitions": {"valence_offset_eV": "The film's valence edge less the substrate's.", "conduction_offset_eV": "The film's conduction edge less the substrate's.", "work_of_separation_J_per_m2": "The energy to part the interface into two relaxed slabs, with the film still strained.", "shortest_distance_across_A": "The shortest distance between an atom of the substrate and one of the film.", "interface_dipole_eV": "How far joining raises the film's levels against the substrate's, from where a common vacuum level puts them.", "standard_errors": "Rough allowances for tied endings, a field in a slab, charge in r²SCAN's bands or a semimetal's gap on the k-mesh. They aren't statistical, and leave out the method's own error."}, "search": ["the learned potential PET-MAD, with D3's dispersion, relaxed 32 placings, and has a work of separation of 0.71 J/m² for this one", "ZnSe ends, before relaxing and in one cell of its face, in ZnSe, ZnSe at 2.0 Å", "Ca₃BiN ends, before relaxing and in one cell of its face, in Ca, CaBiN at 1.7 Å (the cut goes through a plane of Ca₂, and leaves it partly filled, with Ca)"], "other_endings": [], "bonding": "shortest distance across 2.69 Å (Bi–Zn, the film's atom first); contacts within 1.17 times their covalent radii and 0.7 Å of both atoms' shortest: Bi–Zn 1.5 per nm² at 2.69 Å, Ca–Se 7.4 per nm² at 2.90–3.46 Å, Ca–Zn 1.5 per nm² at 3.12 Å", "structure": {"cell_A": [[3.991, 5.645, 0.0], [-7.983, 5.645, 0.0], [0.0, 0.0, 57.6]], "symbols": "Zn Se Zn Se Zn Se Zn Se Zn Se Zn Se Zn Se Zn Se Zn Se Zn Se Zn Se Zn Se Zn Se Zn Se Zn Se Zn Se Zn Se Zn Se Zn Se Zn Se Zn Se Zn Se Zn Se Zn Se Zn Se Zn Se Zn Se Zn Se Zn Se Zn Se Ca Ca Bi N Ca Ca Ca Bi N Ca Ca Ca Bi N Ca Ca Ca Bi N Ca Ca Ca Bi N Ca Ca Ca Bi N Ca Ca Ca Bi N Ca Ca Ca Bi N Ca Ca Ca Bi N Ca Ca Ca Bi N Ca Ca Ca Bi N Ca Ca Ca Bi N Ca Ca Ca Bi N Ca Ca Ca Bi N Ca", "substrate_atoms": 60, "positions_from_the_learned_potential_A": [[-2.0, 8.88, 7.72], [-3.99, 4.36, 7.09], [-3.99, 5.63, 9.15], [-2.0, 7.05, 9.26], [-1.99, 8.48, 11.25], [-3.99, 9.9, 11.21], [-3.99, 5.64, 13.22], [-2.0, 7.06, 13.22], [-2.0, 8.47, 15.22], [-3.99, 9.88, 15.22], [-3.99, 5.64, 17.22], [-2.0, 7.06, 17.22], [-2.0, 8.47, 19.21], [-3.99, 9.88, 19.21], [-4.03, 5.65, 21.15], [-2.03, 7.06, 21.25], [-2.11, 8.45, 23.26], [-3.95, 10.01, 23.5], [-4.12, 5.83, 24.84], [-1.93, 6.77, 25.26], [1.99, 3.24, 7.72], [-3.99, 10.0, 7.09], [-3.99, 11.28, 9.15], [-5.99, 7.05, 9.26], [2.0, 2.83, 11.25], [0.0, 4.25, 11.21], [0.0, 0.0, 13.22], [-5.99, 7.06, 13.22], [2.0, 2.82, 15.22], [0.0, 4.23, 15.22], [0.0, 0.0, 17.22], [-5.99, 7.06, 17.22], [2.0, 2.82, 19.21], [0.0, 4.23, 19.21], [-3.94, 11.23, 21.28], [-5.98, 7.08, 21.25], [-5.84, 8.47, 23.25], [0.08, 4.14, 23.0], [-0.04, 0.33, 25.72], [-5.91, 7.3, 25.4], [-2.0, 3.24, 7.72], [-0.0, 4.36, 7.09], [0.0, 5.63, 9.15], [2.0, 7.05, 9.26], [-1.99, 2.83, 11.25], [-3.99, 4.25, 11.21], [0.0, 5.64, 13.22], [-2.0, 1.41, 13.22], [-2.0, 2.82, 15.22], [-3.99, 4.23, 15.22], [0.0, 5.64, 17.22], [2.0, 7.06, 17.22], [-2.0, 2.82, 19.21], [-3.99, 4.23, 19.21], [0.0, 5.7, 21.09], [2.03, 7.03, 21.18], [-2.0, 2.91, 23.05], [-4.08, 4.18, 23.15], [0.19, 6.09, 24.24], [-2.02, 1.72, 25.14], [0.77, 5.92, 50.51], [1.59, 2.84, 49.19], [3.63, 5.72, 49.17], [-0.23, 4.51, 49.15], [-1.37, 2.88, 47.64], [0.64, 5.72, 47.33], [3.69, 5.8, 45.75], [1.65, 2.93, 45.73], [1.69, 7.21, 45.73], [0.69, 5.79, 44.04], [-1.31, 2.97, 44.04], [1.68, 2.97, 42.32], [3.68, 5.79, 42.32], [-0.31, 4.38, 42.32], [-1.31, 2.97, 40.59], [0.69, 5.79, 40.59], [3.68, 5.79, 38.87], [1.68, 2.97, 38.87], [1.68, 7.2, 38.87], [0.69, 5.79, 37.14], [-1.31, 2.97, 37.14], [1.68, 2.97, 35.42], [3.68, 5.79, 35.42], [-0.31, 4.38, 35.42], [-1.31, 2.97, 33.7], [0.69, 5.79, 33.7], [3.69, 5.79, 32.0], [1.65, 2.93, 32.0], [1.7, 7.18, 32.01], [0.57, 5.7, 30.43], [-1.39, 2.89, 30.07], [1.58, 2.82, 28.41], [3.63, 5.64, 28.48], [-0.26, 4.47, 28.65], [0.64, 6.01, 27.3], [-3.22, 8.74, 50.51], [-2.4, 5.66, 49.19], [-0.37, 8.55, 49.17], [-4.22, 7.33, 49.15], [-5.36, 5.71, 47.64], [-3.36, 8.55, 47.33], [-0.3, 8.63, 45.75], [-2.34, 5.75, 45.73], [-2.3, 10.03, 45.73], [-3.31, 8.61, 44.04], [-5.3, 5.79, 44.04], [-2.31, 5.79, 42.32], [-0.31, 8.61, 42.32], [-4.3, 7.2, 42.32], [-5.3, 5.79, 40.59], [-3.31, 8.61, 40.59], [-0.31, 8.61, 38.87], [-2.31, 5.79, 38.87], [-2.31, 10.03, 38.87], [-3.31, 8.61, 37.14], [-5.3, 5.79, 37.14], [-2.31, 5.79, 35.42], [-0.31, 8.61, 35.42], [-4.3, 7.2, 35.42], [-5.3, 5.79, 33.7], [-3.31, 8.61, 33.7], [-0.3, 8.64, 31.98], [-2.34, 5.76, 32.07], [-2.33, 10.04, 32.03], [-3.32, 8.52, 30.36], [-5.34, 5.73, 30.11], [-2.44, 5.61, 28.44], [-0.41, 8.62, 28.7], [-4.22, 7.28, 28.65], [-3.3, 8.57, 27.08]], "relaxed_positions_A": [[-2.0, 8.88, 7.72], [-3.99, 4.36, 7.09], [-3.99, 5.63, 9.15], [-2.0, 7.05, 9.26], [-1.99, 8.48, 11.25], [-3.99, 9.9, 11.21], [-3.99, 5.64, 13.22], [-2.0, 7.06, 13.22], [-2.0, 8.47, 15.22], [-3.99, 9.88, 15.22], [-3.99, 5.64, 17.22], [-2.0, 7.06, 17.22], [-2.0, 8.47, 19.21], [-3.99, 9.88, 19.21], [-4.02, 5.65, 21.18], [-2.02, 7.06, 21.22], [-2.13, 8.45, 23.25], [-3.95, 10.02, 23.47], [-4.11, 5.8, 24.89], [-1.94, 6.84, 25.21], [1.99, 3.24, 7.72], [-3.99, 10.0, 7.09], [-3.99, 11.28, 9.15], [-5.99, 7.05, 9.26], [2.0, 2.83, 11.25], [0.0, 4.25, 11.21], [0.0, 0.0, 13.22], [-5.99, 7.06, 13.22], [2.0, 2.82, 15.22], [0.0, 4.23, 15.22], [0.0, 0.0, 17.22], [-5.99, 7.06, 17.22], [2.0, 2.82, 19.21], [0.0, 4.23, 19.21], [-3.94, 11.21, 21.32], [-5.98, 7.08, 21.23], [-5.82, 8.47, 23.25], [0.08, 4.14, 23.0], [0.0, 0.49, 25.94], [-5.86, 7.33, 25.4], [-2.0, 3.24, 7.72], [-0.0, 4.36, 7.09], [0.0, 5.63, 9.15], [2.0, 7.05, 9.26], [-1.99, 2.83, 11.25], [-3.99, 4.25, 11.21], [0.0, 5.64, 13.22], [-2.0, 1.41, 13.22], [-2.0, 2.82, 15.22], [-3.99, 4.23, 15.22], [0.0, 5.64, 17.22], [2.0, 7.06, 17.22], [-2.0, 2.82, 19.21], [-3.99, 4.23, 19.21], [0.01, 5.7, 21.11], [2.04, 7.03, 21.16], [-2.0, 2.89, 23.08], [-4.07, 4.18, 23.15], [0.16, 6.08, 24.28], [-2.02, 1.67, 25.14], [0.76, 5.92, 50.59], [1.57, 2.84, 49.26], [3.61, 5.72, 49.24], [-0.24, 4.51, 49.23], [-1.39, 2.88, 47.71], [0.62, 5.72, 47.4], [3.67, 5.81, 45.82], [1.63, 2.93, 45.8], [1.67, 7.21, 45.8], [0.67, 5.79, 44.11], [-1.32, 2.97, 44.11], [1.67, 2.97, 42.39], [3.66, 5.79, 42.39], [-0.33, 4.38, 42.39], [-1.32, 2.97, 40.67], [0.67, 5.79, 40.67], [3.66, 5.79, 38.94], [1.67, 2.97, 38.94], [1.67, 7.2, 38.94], [0.67, 5.79, 37.22], [-1.32, 2.97, 37.22], [1.67, 2.97, 35.49], [3.66, 5.79, 35.49], [-0.33, 4.38, 35.49], [-1.32, 2.97, 33.77], [0.67, 5.79, 33.77], [3.68, 5.8, 32.1], [1.65, 2.94, 32.02], [1.69, 7.18, 32.04], [0.55, 5.7, 30.5], [-1.41, 2.89, 30.16], [1.56, 2.83, 28.51], [3.62, 5.64, 28.56], [-0.26, 4.47, 28.7], [0.64, 6.02, 27.36], [-3.24, 8.74, 50.59], [-2.42, 5.66, 49.26], [-0.38, 8.55, 49.24], [-4.23, 7.33, 49.23], [-5.38, 5.71, 47.71], [-3.37, 8.55, 47.4], [-0.32, 8.63, 45.82], [-2.36, 5.75, 45.8], [-2.32, 10.03, 45.8], [-3.32, 8.61, 44.11], [-5.32, 5.79, 44.11], [-2.32, 5.79, 42.39], [-0.33, 8.61, 42.39], [-4.32, 7.2, 42.39], [-5.32, 5.79, 40.67], [-3.32, 8.61, 40.67], [-0.33, 8.61, 38.94], [-2.32, 5.79, 38.94], [-2.32, 10.03, 38.94], [-3.32, 8.61, 37.22], [-5.32, 5.79, 37.22], [-2.32, 5.79, 35.49], [-0.33, 8.61, 35.49], [-4.32, 7.2, 35.49], [-5.32, 5.79, 33.77], [-3.32, 8.61, 33.77], [-0.32, 8.64, 32.05], [-2.35, 5.76, 32.08], [-2.35, 10.04, 32.07], [-3.33, 8.52, 30.43], [-5.35, 5.72, 30.19], [-2.46, 5.62, 28.57], [-0.43, 8.62, 28.7], [-4.24, 7.28, 28.7], [-3.32, 8.55, 27.14]], "largest_force_eV_per_A": 0.03}, "notes_on_the_results": {"warnings": ["Ca₃BiN's bare levels, and so the dipole, are those of its partly filled plane, and may be far from a real surface's. So may the line-up, where the crystals hardly bond.", "The comparison with measurements had no search of the whole zone, and took every spin–orbit shift from r²SCAN, so it doesn't test how the edges of Ca₃BiN are found here."], "why_null": "Values of valence_offset_eV, conduction_offset_eV, interface_dipole_eV and alignment that aren't known to be sound are left out."}, "run_times": ["structure search with the learned potential PET-MAD and D3 (130 atoms): 201 s on 16 vCPUs (AMD EPYC).", "r²SCAN+rVV10 potentials and edges of a bulk crystal in our DFT code, 2 runs (2 to 5 atoms): 5 s each on 16 vCPUs (AMD EPYC, Intel Xeon).", "HSE06 band edges of a bulk crystal in our DFT code, 2 runs (2 to 5 atoms): 6 to 7 s each on 16 vCPUs (AMD EPYC).", "r²SCAN+rVV10 relaxation of a slab in our DFT code, 3 runs (60 to 130 atoms): 29 to 478 s each on 16 vCPUs (AMD EPYC, Intel Xeon).", "r²SCAN+rVV10 single point of a slab in our DFT code, 3 runs (60 to 130 atoms): 36 to 260 s each on 16 vCPUs (AMD EPYC).", "HSE06 band edges of ZnSe, at listed points and over the zone, in our DFT code (2 atoms): 10 s on 16 vCPUs (Intel Xeon).", "HSE06 band edges of Ca₃BiN, at listed points and over the zone, in our DFT code (5 atoms): 8 s on 16 vCPUs (AMD EPYC).", "HSE06 band edges of Ca₃BiN over the zone, without and with spin–orbit coupling, each started from r²SCAN, in our DFT code (5 atoms): 58 s on 16 vCPUs (Intel Xeon)."]}